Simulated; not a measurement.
{"film": "amorphous In–Zn oxide (In:Zn = 1:2)", "defect": "one added O", "series": "Added O atoms in amorphous In–Zn oxide (In:Zn = 1:2), from site to site", "method": "Plane-wave PAW DFT in our DFT code, at the one k-point (¼, ¼, ¼) and at the film's own fixed lattice. r²SCAN found the structures, with the middle of a smooth cutoff at 330 eV in the searches and then at 540 eV. HSE06, DD-PBE0 and HISS are single points at those structures, at 510 eV. DD-PBE0 has 1/ε∞ = 0.249 of exact exchange, by the film's calculated ε∞, and HISS is a double range-separated hybrid. An even number of electrons was relaxed without spin, and then tested for a lower magnetic state in r²SCAN, but in the hybrids only at a peroxide's saddles with a narrow gap. \"HSE06, relaxed\" is no single point, but has each structure converged again in HSE06. At each charge DFT relaxed starting structures about the site. Where a first round of those gave a form of the wanted sort, with an even number of electrons, a learned potential proposed more. The lowest form of that sort was taken, which needn't be the lowest in the cell. Where hops were searched, it then settled, step by step, into any lower minimum that it reaches with its charge kept, either over less than 0.2 eV or, if that minimum is no hop away, by a way no higher than its lowest hop. The film wasn't annealed about it. At −2 the added O is an oxide ion like the rest, and is taken to be the one that is left over when all O are matched to the perfect film's sites by the least movement. At 0 two O are bonded, as a peroxide. The first starts lay within about 3.5 Å of the chosen O, and were followed wherever they relaxed to. The charge −1, which has one hole within 4.2 Å of the added O, was searched from their forms. A single hole counts as trapped if two atoms have at least 0.45 of its spin in r²SCAN, by Hirshfeld's moments. r²SCAN tends to spread a hole, and to distort the film too little about it. It may find none where a hybrid would, and the hybrids' single points may bind one too weakly. That, or a missed form, would make the correlation energy U too low. So a hole was also relaxed in HSE06 directly, with the metals pushed back from one O near the defect, and the spin set there. It began from r²SCAN's lowest minimum, or from the form with no hole, and r²SCAN's starts may include its result. In \"HSE06, relaxed\", levels and comparisons between sites take the lower of the two forms, unless that hole went over 4.2 Å away. Where it's over 0.1 eV the lower, those comparisons leave out the other methods' values that involve this charge, as a film's means always do. They leave out those values in every method where HSE06's hole didn't stay at the defect, and r²SCAN's lies over 0.2 eV above one that spread or went elsewhere. A hop moves the defect by over 1.5 Å, or changes which anions are bonded to each other. It keeps its charge all the way, and in r²SCAN has a barrier back of at least 0.15 eV. Ways on which the charge leaves for a band weren't aimed at, and don't count. An oxide ion often moves by pushing on the next, so any O within 3 Å of it may make that move. But where the spare's own place moves no more than 1.5 Å, it's called a rearrangement, and isn't ranked among the ion's hops. A peroxide's paths were searched without spin, so a lower one on which its two holes part would be missed. A hop's barrier is r²SCAN's highest saddle over the start, with no zero-point energy or correction for images. Where it has several, those within 0.1 eV of that one were tested too, and some lower ones, as where its prefactor is large. So was every saddle at which a peroxide's bond is over 1.6 Å long, or shared with a third O, as the hybrids raise those. Its rate adds the waiting time over any of them that lengthens the wait by a quarter or more in some method. An untested one may still be the slowest. A rate is along that one way, and counts no time in any minimum but the start. A hop's end may fall further. A single hop may be undone, so these aren't the activation energies of diffusion. Climbing-image nudged elastic bands (NEBs) ran towards the likeliest neighbouring minima. A saddle was sought at each hump, and any that converged was relaxed down both sides, until saddles, or NEBs with no hump, joined the two ends, or a few rounds had run. The lowest hops found are given, with each sort of end in turn. Rates are from harmonic transition-state theory with quantum modes and no thermal expansion, times Skodje and Truhlar's tunnelling factor for a parabolic barrier. A prefactor is one saddle's rate divided by exp(−barrier/kT), so it includes the zero-point energy, which the barrier leaves out. Every method's rate has r²SCAN's prefactor, in which any other mode within 15 cm⁻¹ of zero counts as 15. The modes are the whole cell's, at the lower cutoff. Structures and charges are r²SCAN's. A way that was still unjoined after a few rounds of NEBs was dropped, unless those put it under every joined hop, in which case more were run. In, Ga and Zn count as bonded to O, F or N within 2.65, 2.35 and 2.5 Å, and to Cl within 0.35 more. Two anions are bonded within 2.1 Å, or 2.3 with Cl. A metal's count of O leaves out an added O₂. Its bond to O is broken or made if it passes that length by 0.15 Å on both sides.", "film's_making": "The film is modelled by 7 cubic, periodic and stoichiometric cells of 156 atoms, with no surface and no hydrogen of their own. A learned potential cooled each from a melt, at 10 K/ps from 1,900 to 700 K, at no pressure. 1 more of this film's cells was dropped for beginning to crystallise. r²SCAN relaxed the cells to zero pressure, though a cube keeps a shear stress of about 1 GPa, and aged them: it put a vacancy (neutral, and +2) or a proton at each O, or a hydride beside each metal atom, relaxed, undid that and relaxed again, and kept any form that was over 0.04 eV lower with no O–O or metal–metal bond. A wider search can still find lower ones. A sputtered or ALD film isn't made so, and its structure may differ.", "known_errors": "At 14 sites of seven such defects in two compositions, r²SCAN's search was repeated with about twice the starts and paths. Two, of F and Cl in an O's place, found lower starts and hadn't ended. Of the others' 14 lowest barriers, eight stayed within 0.05 eV, and six fell, by 3 to 23%, so a lower hop is often missed. Converged again in cells four times as large, in r²SCAN at the lower cutoff, 13 barriers moved by 0.06 eV (root mean square; 4% of their mean), and one of them by about 20%. Another, which moves 26 atoms, didn't converge there. At the same structures, 94 r²SCAN barriers, none of them O₂'s, differed in VASP by 0.05 eV (root mean square; 4% of their mean), and the oxide ion's by 9%. Against the RPA at the same structures, 131 barriers of F, Cl, N₂ and the oxide ion differed by 8% in r²SCAN, 4% in HSE06, 5% in DD-PBE0 and 14% in HISS (root mean squares, over their mean of 1.3 eV). But 31 of a peroxide were on average 5% under the RPA's in r²SCAN, and 28% over it in HSE06, 33% in DD-PBE0 and 55% in HISS. These defects' prefactors weren't tested, and nor was the harmonic approximation.", "lab_check": "We know of no measured barrier or rate that is surely this defect's, so these values are unchecked.", "cell": {"atoms": "In24 Zn48 O84", "side_Å": 12.48, "film's_density_g/cm³": 6.17}, "site": "cell 5, site 74, an O that was chosen at random, apart from its cell's others", "charges": [{"charge": "−2", "start": {"it_is": "an oxide ion", "its_anions": [{"atom": "O", "its_metals_(and_how_many_O_each_has)": "Zn at 1.95 Å (4 O), Zn at 2.02 Å (5 O), Zn at 2.05 Å (5 O), In at 2.09 Å (6 O)", "Bader_charge_e": -1.28}]}, "other_charges'_lowest_forms,_with_electrons_at_the_conduction_edge": {"0": {"away_Å": 4.2, "over_this_start,_with_that_move_but_no_barrier_eV": {"r²SCAN": 1.61, "HSE06": 2.03, "DD-PBE0": 2.64, "HISS": 3.07, "HSE06, relaxed": 2.06}}, "−1": {"away_Å": 0.0, "over_this_start,_with_that_move_but_no_barrier_eV": {"HSE06, relaxed": 1.26}}}, "search": "22 relaxations at neighbouring places, 18 NEBs and 15 saddles, some of which may be the same", "hops": [{"hop": "the spare oxide ion moves on", "the_spare's_place_moves,_whichever_O_takes_it,_by_Å": 2.26, "saddles_on_the_way": 2, "film's_change": {"furthest_move": "O by 2.26 Å", "move_over_0.5_Å": "3 O, 2 In and 1 Zn", "bonds_broken": "2 In–O and 5 Zn–O", "bonds_made": "5 In–O and 1 Zn–O"}, "saddle": {"its_unstable_mode_moves_most": "Zn", "moving_O's_metals": "Zn at 1.93 Å (4 O), In at 2.26 Å (6 O), In at 2.34 Å (7 O), Zn at 2.50 Å (4 O)", "atoms_within_3.5_Å_of_the_moving_O_xyz": "O 0.00 0.00 0.00; Zn 1.80 0.28 0.63; In -0.31 0.76 -2.10; In -1.51 1.73 0.46; Zn 0.62 -2.36 0.55; O -2.31 0.31 -1.02; In -2.28 -1.43 0.07; O -0.92 -1.98 1.58; O 0.11 2.58 -0.83; Zn -0.19 -0.52 2.74; O 2.35 -1.66 0.25; O 1.78 0.07 -2.33; O -1.26 1.00 2.58; O 1.75 0.01 2.60; O -0.65 -1.10 -3.20; Zn 2.66 -1.52 -1.62", "imaginary_wavenumber_cm⁻¹": 77}, "end": {"it_is": "an oxide ion", "its_anions": [{"atom": "O", "its_metals_(and_how_many_O_each_has)": "Zn at 1.98 Å (4 O), Zn at 1.99 Å (4 O), In at 2.20 Å (6 O), In at 2.50 Å (5 O)", "Bader_charge_e": -1.29}]}, "end_over_the_start_eV": {"r²SCAN": 0.66, "HSE06": 0.7, "DD-PBE0": 0.7, "HISS": 0.72, "HSE06, relaxed": 0.69}, "barrier_eV": {"r²SCAN": 0.82, "HSE06": 0.9, "DD-PBE0": 0.9, "HISS": 1.0, "HSE06, relaxed": 0.9}, "barrier's_range_across_methods": {"eV": 0.18, "percent_of_their_mean": 20}, "zero-point_change_eV": -0.05, "other_saddles_that_slow_it": [{"over_r²SCAN's_highest_eV": {"r²SCAN": -0.04, "HSE06": -0.04, "DD-PBE0": -0.04, "HISS": -0.07}, "imaginary_wavenumber_cm⁻¹": 86, "zero-point_change_eV": -0.04, "prefactor_THz": {"100 °C": 70.0, "250 °C": 64.0, "400 °C": 62.0}}], "rates": {"100 °C": {"prefactor_THz": 500.0, "log10_of_the_rate_per_second": {"r²SCAN": 3.1, "HSE06": 2.0, "DD-PBE0": 2.1, "HISS": 0.9, "HSE06, relaxed": 2.1}, "range_in_decades": 2.2}, "250 °C": {"prefactor_THz": 460.0, "log10_of_the_rate_per_second": {"r²SCAN": 6.2, "HSE06": 5.4, "DD-PBE0": 5.4, "HISS": 4.6, "HSE06, relaxed": 5.4}, "range_in_decades": 1.5}, "400 °C": {"prefactor_THz": 440.0, "log10_of_the_rate_per_second": {"r²SCAN": 7.8, "HSE06": 7.2, "DD-PBE0": 7.3, "HISS": 6.7, "HSE06, relaxed": 7.3}, "range_in_decades": 1.2}}, "notes": ["Its rates count the other saddle given too, while the barrier and the prefactor beside them are those of r²SCAN's highest alone. A height over it is from single points at both saddles, as the search left them, with spin tested only at a narrow gap. Relaxed HSE06 takes HSE06's."]}, {"hop": "the spare oxide ion moves on", "the_spare's_place_moves,_whichever_O_takes_it,_by_Å": 3.6, "saddles_on_the_way": 1, "film's_change": {"furthest_move": "O by 1.82 Å", "move_over_0.5_Å": "6 O and 1 Zn", "bonds_broken": "2 In–O and 5 Zn–O", "bonds_made": "1 In–O and 6 Zn–O"}, "saddle": {"its_unstable_mode_moves_most": "O", "moving_O's_metals": "Zn at 2.03 Å (4 O), In at 2.08 Å (5 O), Zn at 2.30 Å (5 O), In at 2.35 Å (7 O), Zn at 2.46 Å (5 O)", "atoms_within_3.5_Å_of_the_moving_O_xyz": "O 0.00 0.00 0.00; Zn -2.03 -0.09 -0.13; In 2.02 0.32 0.42; Zn -0.48 0.30 -2.23; In 0.31 -2.23 -0.69; Zn -0.86 1.03 2.06; O -1.57 -1.31 -1.52; O 2.30 -1.41 -0.73; O -2.15 -0.52 1.74; O 1.84 -0.49 2.31; O 0.14 2.69 1.34; Zn 0.68 2.93 -0.51; O -0.42 2.27 -2.02; O 2.18 1.82 -1.16; O 0.14 -3.05 1.35; Zn -1.32 -2.20 2.23; O -3.05 1.48 -0.68", "imaginary_wavenumber_cm⁻¹": 86}, "end": {"it_is": "an oxide ion", "its_anions": [{"atom": "O", "its_metals_(and_how_many_O_each_has)": "Zn at 1.91 Å (4 O), Zn at 1.99 Å (4 O), Zn at 2.05 Å (4 O), In at 2.16 Å (6 O)", "Bader_charge_e": -1.29}]}, "end_over_the_start_eV": {"r²SCAN": 0.6, "HSE06": 0.49, "DD-PBE0": 0.5, "HISS": 0.35, "HSE06, relaxed": 0.49}, "barrier_eV": {"r²SCAN": 0.92, "HSE06": 0.88, "DD-PBE0": 0.88, "HISS": 0.84, "HSE06, relaxed": 0.88}, "barrier's_range_across_methods": {"eV": 0.09, "percent_of_their_mean": 10}, "zero-point_change_eV": 0.02, "rates": {"100 °C": {"prefactor_THz": 7.0, "log10_of_the_rate_per_second": {"r²SCAN": 0.4, "HSE06": 1.0, "DD-PBE0": 0.9, "HISS": 1.5, "HSE06, relaxed": 1.0}, "range_in_decades": 1.2}, "250 °C": {"prefactor_THz": 8.3, "log10_of_the_rate_per_second": {"r²SCAN": 4.0, "HSE06": 4.4, "DD-PBE0": 4.4, "HISS": 4.9, "HSE06, relaxed": 4.4}, "range_in_decades": 0.8}, "400 °C": {"prefactor_THz": 8.9, "log10_of_the_rate_per_second": {"r²SCAN": 6.0, "HSE06": 6.4, "DD-PBE0": 6.3, "HISS": 6.7, "HSE06, relaxed": 6.4}, "range_in_decades": 0.7}}}], "barriers_of_the_other_hops_that_were_found,_in_r²SCAN_at_the_lower_cutoff_eV": [1.63, 1.67, 1.79]}, {"charge": "0", "start": {"it_is": "a peroxide ion", "bonds": ["O–O at 1.491 Å"], "its_anions": [{"atom": "O", "its_metals_(and_how_many_O_each_has)": "Zn at 2.03 Å (4 O), Zn at 2.14 Å (4 O), In at 2.23 Å (6 O)", "Bader_charge_e": -0.7}, {"atom": "O", "its_metals_(and_how_many_O_each_has)": "Zn at 1.93 Å (4 O), Zn at 2.19 Å (5 O), In at 2.39 Å (5 O)", "Bader_charge_e": -0.72}]}, "other_charges'_lowest_forms,_with_electrons_at_the_conduction_edge": {"−1": {"away_Å": 4.2, "over_this_start,_with_that_move_but_no_barrier_eV": {"HSE06, relaxed": -0.81}}, "−2": {"away_Å": 4.2, "over_this_start,_with_that_move_but_no_barrier_eV": {"r²SCAN": -1.61, "HSE06": -2.03, "DD-PBE0": -2.64, "HISS": -3.07, "HSE06, relaxed": -2.06}}}, "search": "39 relaxations at neighbouring places, 22 NEBs and 32 saddles, some of which may be the same", "hops": [{"hop": "the O–O bond passes to another pair of O", "saddles_on_the_way": 1, "film's_change": {"furthest_move": "O by 1.29 Å", "move_over_0.5_Å": "2 O and 1 Zn", "bonds_broken": "1 Zn–O", "bonds_made": "1 Zn–O"}, "saddle": {"its_unstable_mode_moves_most": "O", "bonds": ["O–O at 1.894 Å"], "its_anions": [{"atom": "O", "its_metals_(and_how_many_O_each_has)": "Zn at 1.94 Å (5 O), Zn at 1.98 Å (4 O), Zn at 2.01 Å (4 O)", "Bader_charge_e": -0.92}, {"atom": "O", "its_metals_(and_how_many_O_each_has)": "Zn at 2.00 Å (4 O), Zn at 2.00 Å (4 O), In at 2.19 Å (6 O)", "Bader_charge_e": -0.75}], "moving_O's_metals": "Zn at 2.00 Å (4 O), Zn at 2.00 Å (4 O), In at 2.19 Å (6 O)", "atoms_within_3.5_Å_of_the_moving_O_xyz": "O 0.00 0.00 0.00; O -1.22 -0.06 1.45; Zn 1.63 -0.01 1.15; Zn -1.56 -1.25 -0.13; O 1.28 -0.37 -1.72; In -0.34 1.82 -1.17; O -2.26 1.78 -0.43; O 1.15 -1.50 2.24; O 1.58 1.74 2.09; O -0.85 -3.03 -0.06; O -1.03 0.65 -2.93; Zn 1.95 -2.13 -1.54; Zn -0.69 -1.11 3.04; Zn 0.68 -3.11 1.08; O 3.32 0.52 0.28; O 1.59 2.52 -1.60; Zn 2.79 1.01 -1.66; Zn -2.76 1.07 1.76", "imaginary_wavenumber_cm⁻¹": 257}, "end": {"it_is": "a peroxide ion", "bonds": ["O–O at 1.487 Å"], "its_anions": [{"atom": "O", "its_metals_(and_how_many_O_each_has)": "Zn at 1.94 Å (5 O), Zn at 2.01 Å (4 O)", "Bader_charge_e": -0.68}, {"atom": "O", "its_metals_(and_how_many_O_each_has)": "Zn at 2.03 Å (4 O), Zn at 2.05 Å (4 O), In at 2.26 Å (6 O)", "Bader_charge_e": -0.71}]}, "end_over_the_start_eV": {"r²SCAN": 0.38, "HSE06": 0.39, "DD-PBE0": 0.39, "HISS": 0.46, "HSE06, relaxed": 0.39}, "barrier_eV": {"r²SCAN": 0.84, "HSE06": 1.34, "DD-PBE0": 1.36, "HISS": 1.65, "HSE06, relaxed": 1.36}, "barrier's_range_across_methods": {"eV": 0.82, "percent_of_their_mean": 62}, "zero-point_change_eV": -0.05, "rates": {"100 °C": {"prefactor_THz": 29.0, "log10_of_the_rate_per_second": {"r²SCAN": 2.2, "HSE06": -4.7, "DD-PBE0": -4.9, "HISS": -8.9, "HSE06, relaxed": -4.9}, "range_in_decades": 11.0}, "250 °C": {"prefactor_THz": 22.0, "log10_of_the_rate_per_second": {"r²SCAN": 5.3, "HSE06": 0.4, "DD-PBE0": 0.2, "HISS": -2.6, "HSE06, relaxed": 0.3}, "range_in_decades": 7.9}, "400 °C": {"prefactor_THz": 20.0, "log10_of_the_rate_per_second": {"r²SCAN": 7.0, "HSE06": 3.2, "DD-PBE0": 3.1, "HISS": 0.9, "HSE06, relaxed": 3.2}, "range_in_decades": 6.1}}, "notes": ["At the saddle, in HSE06, DD-PBE0 and HISS, it's at least partly spin-polarised, though the structure was found without spin."]}], "barriers_of_the_other_hops_that_were_found,_in_r²SCAN_at_the_lower_cutoff_eV": [1.06, 1.46, 1.52, 1.64, 1.69, 1.79, 2.57], "notes": ["While its hops were searched, it settled 0.11 eV under the first search's lowest form, in r²SCAN, and they start from there.", "In r²SCAN, HSE06, DD-PBE0, HISS and relaxed HSE06, another charge's lowest form lies under the top of every hop that was found, so it may sooner change its charge in a film that has free electrons. Doing so in place may take more."]}], "note_on_the_runs": "A run of rough relaxations has up to four, with the time of all and the steps of the longest.", "run_times": ["rough r²SCAN relaxations of a search, in our DFT code, 22 runs (157 atoms): 270 to 1,025 s each on 4 vCPUs (AMD EPYC, AMD EPYC 9755, Intel Xeon).", "rough r²SCAN bands, with their saddles and descents, in our DFT code, 40 runs (157 atoms): 232 to 7,001 s each on 4 vCPUs (AMD EPYC, AMD EPYC 9755, Intel Xeon).", "r²SCAN saddle search and single point, in our DFT code, 3 runs (157 atoms): 304 to 534 s each on 8 vCPUs (AMD EPYC, Intel Xeon).", "single points in HSE06, DD-PBE0, HISS, with the search for lower states, in our DFT code, 3 runs (157 atoms): 40 to 182 s each on one H100.", "HSE06 saddle search and single point, in our DFT code, 3 runs (157 atoms): 23 to 26 s each on one H100.", "r²SCAN relaxation and single point, in our DFT code, 3 runs (157 atoms): 126 to 255 s each on 8 vCPUs (AMD EPYC, Intel Xeon).", "HSE06 relaxation and single point, in our DFT code, 2 runs (157 atoms): 20 to 22 s each on one H100.", "the whole cell's rough r²SCAN force constants, by finite differences, in our DFT code, 4 runs (157 atoms): 10,941 to 13,533 s each on 4 vCPUs (AMD EPYC, AMD EPYC 9755).", "the whole cell's rough r²SCAN force constants, by finite differences, in our DFT code, 2 runs (157 atoms): 185 to 201 s each on one H100.", "single points in HSE06, DD-PBE0, HISS, with the search for lower states, in our DFT code, 3 runs (157 atoms): 666 to 1,113 s each on 16 vCPUs (AMD EPYC, Intel Xeon 6975P-C).", "HSE06 relaxation and single point, in our DFT code (157 atoms): 585 s on 16 vCPUs (AMD EPYC 9755).", "single points in r²SCAN, HSE06, DD-PBE0, HISS, with the search for lower states, in our DFT code, 2 runs (157 atoms): 40 to 57 s each on one H100."]}